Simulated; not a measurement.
{"formula": "Ba7Pt(BO3)6", "space_group": "R-3", "property": "elastic stiffness", "method": {"name": "r²SCAN, from the stresses under strains of about 1% with the atoms relaxed, at 0 K", "program": "dft", "known_error": "In our tests of r²SCAN on semiconductors and insulators without moments, the bulk modulus was typically 6% from the measured one (167 crystals), and the shear modulus 4%, mostly too high (57)."}, "notes": ["The constants are the independent ones, in Voigt's notation, with x along a and y in the plane of a and b.", "The first three moduli are a polycrystal's, as Hill's means of Reuss's and Voigt's bounds, and they give the sound speeds and the Debye temperature. The hydrostatic bulk modulus is a single crystal's, in the limit of zero pressure. The minimum conductivity is Cahill's estimate of what vibrations alone would carry in the same solid fully disordered, at high temperature, and isn't the crystal's.", "An elastically stable crystal can still have unstable vibrations.", "The values leave out spin–orbit coupling.", "The remaining notes are on the crystal's structure and ground state.", "In our tests on compounds of Rh, Ir, Pd, Pt or Au with oxygen or a halogen, the gap in r²SCAN was typically 30 to 50% narrower than HSE06's, which may itself be too wide.", "With spin–orbit coupling a gap in r²SCAN is usually too narrow, so it needn't be nearer the real one than the gap without."], "values": {"bulk_modulus_GPa": 72.4, "shear_modulus_GPa": 31.4, "young_modulus_GPa": 82.2, "poisson_ratio": 0.31, "elastically_stable": true, "elastic_constants_GPa": {"C11": 102, "C12": 39.4, "C13": 62.6, "C33": 140, "C44": 33.7, "C14": -0.1, "C15": 1.3}, "density_g_per_cm3": 5.33, "hydrostatic_bulk_modulus_GPa": 70.0, "bulk_modulus_bounds_GPa": [70.0, 74.8], "shear_modulus_bounds_GPa": [31.1, 31.7], "universal_anisotropy_index": 0.17, "bulk_over_shear_modulus": 2.31, "young_moduli_along_x_y_z_GPa": [72.2, 72.2, 84.4], "linear_compressibilities_along_x_y_z_per_TPa": [6.47, 6.47, 1.36], "longitudinal_sound_speed_km_per_s": 4.63, "transverse_sound_speed_km_per_s": 2.43, "mean_sound_speed_km_per_s": 2.71, "debye_temperature_K": 330, "minimum_lattice_thermal_conductivity_W_per_m_K": 0.88}, "structure": {"cell": {"a": 13.09, "c": 9.503}, "sites": [["Ba", "3a", 0, 0, 0], ["Ba", "18f", 0.0347, 0.4668, 0.2995], ["Pt", "3b", 0, 0, 0.5], ["B", "18f", 0.0561, 0.1879, 0.2555], ["O", "18f", 0.0092, 0.2536, 0.2048], ["O", "18f", 0.0261, 0.1481, 0.3964], ["O", "18f", 0.0346, 0.8668, 0.1809]], "relaxed_in": "r²SCAN", "starting_structure": "a guess, made by putting other elements into another crystal's structure, and relaxing or resizing it with learned potentials"}, "ground_state": {"method": "r²SCAN", "program": "dft", "energy_above_hull_meV_per_atom": 0, "magnetic_order": "none"}, "run_times": {"this_property": ["r²SCAN relaxation in a fixed cell for the elastic constants, 5 runs (32 atoms, 54 k-points): from 7 s (1 step) to 72 s (5 steps) on 16 vCPUs, summing to 3.2 min."]}}